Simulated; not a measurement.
{"series": "Adsorption of CH4 on metals with adsorbed O", "what_changes": "the metal, with its usual cover of O", "about": "These values are gathered from the members' own records, and the series may have further members that aren't given here. A pair of members is compared in the methods that have both. The methods disagree on it if two put it in opposite orders, each by more than any stated margin, and it's otherwise too close to tell if one is within that margin. Signs are counted likewise. A percentage is null where the mean size is within the margin. Agreement between methods doesn't show that they're right.", "quantities": [{"quantity": "adsorption energy, in eV", "methods_and_checks": ["Plane-wave PAW DFT, with one adsorbate in a periodic slab's cell. A learned potential proposed the poses, r²SCAN+rVV10 relaxed the best, and the other functionals took its lowest structure, which they relaxed again on metals and left as it was elsewhere, so another form may be lower in them. Each value is for the lowest structure found in which the adsorbate stays whole, counted from the clean slab and the free adsorbate, and is negative for binding. A member that reacted in every start, or in effect in its lowest structure, is missing. Reactions weren't searched for and no barrier was calculated, so a member with no remark on a lower product may be only metastable too. Members can also differ in their cell, as each one's coverage shows, and unlike surfaces in their slab's thickness and in how fully they're ended."], "members": [{"member": "Mo(110), with half a layer of O in threefold hollows (2×1)", "note": "0.9 per nm²; no bond to the surface; its class is unchecked against measurements", "r²SCAN+rVV10": -0.21, "rev-vdW-DF2": -0.16, "vdW-DF2": -0.17}, {"member": "Ru(0001), with a quarter layer of O in hcp hollows (2×2)", "note": "1.0 per nm²; H partly bonded to the surface's Ru at 2.08 Å; its class is unchecked against measurements", "r²SCAN+rVV10": -0.37, "rev-vdW-DF2": -0.26, "vdW-DF2": -0.19}, {"member": "W(110), with half a layer of O in threefold hollows (2×1)", "note": "0.9 per nm²; no bond to the surface; its class is unchecked against measurements", "r²SCAN+rVV10": -0.2, "rev-vdW-DF2": -0.15, "vdW-DF2": -0.16}, {"member": "Ir(111), with a quarter layer of O in fcc hollows (2×2)", "note": "1.0 per nm²; H partly bonded to the surface's Ir at 2.20 Å; its class is unchecked against measurements", "r²SCAN+rVV10": -0.28, "rev-vdW-DF2": -0.21, "vdW-DF2": -0.18}, {"member": "Pt(111), with a quarter layer of O in fcc hollows (2×2)", "note": "0.9 per nm²; no bond to the surface; its class is unchecked against measurements", "r²SCAN+rVV10": -0.26, "rev-vdW-DF2": -0.2, "vdW-DF2": -0.18}], "agreement": {"margin": 0.05, "all methods": {"on_each_member's_sign": {"agree": 5, "disagree": 0}, "on_each_pair's_order": {"agree": 0, "disagree": 0, "too_close_to_tell": 10}}, "rev-vdW-DF2 against r²SCAN+rVV10": {"on_each_member's_sign": {"agree": 5, "disagree": 0}, "on_each_pair's_order": {"agree": 4, "disagree": 0, "too_close_to_tell": 6}, "mean_difference": 0.068, "mean_absolute_difference_as_percent_of_the_mean_size": 25.8, "mean_absolute_difference_in_changes_between_members_as_percent_of_their_mean_size": 34.1}, "vdW-DF2 against r²SCAN+rVV10": {"on_each_member's_sign": {"agree": 5, "disagree": 0}, "on_each_pair's_order": {"agree": 0, "disagree": 0, "too_close_to_tell": 10}, "mean_difference": 0.088, "mean_absolute_difference_as_percent_of_the_mean_size": 33.3, "mean_absolute_difference_in_changes_between_members_as_percent_of_their_mean_size": 82.9}}}]}